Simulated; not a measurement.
{"title": "Pd dissolved in IrAl", "series": ["Guests in IrAl, on the Al site", "Guests in IrAl, on the Ir site", "Pd in intermetallic compounds, on a host atom's site"], "method": "Plane-wave PAW DFT in our DFT code, in a neutral periodic cell of the ideal crystal, of fixed size, at 0 K, with no zero-point energy or spin–orbit coupling. The learned potential PET-OMat-S 1.0 proposed starting structures, and gives none of the values. r²SCAN relaxed them with quicker settings: a 2×2×2 k-mesh, a smearing of 0.2 eV, coarser grids, larger cores for a host's late metals, and plane waves that fade out around 390 eV. r²SCAN's energies are single points at those structures, on a 5×5×5 mesh (interpolated from a coarser one) with that cutoff at 570 eV and a search for lower electronic and magnetic states, and are extrapolated from a smearing of 0.1 eV to none. PBEsol, RPBE and optB86b-vdW gave single points on the coarse mesh, with spin only where r²SCAN has moments and with those structures stretched to each one's own lattice, and take r²SCAN's correction for the mesh.", "definitions": "A solution energy is that of putting one guest atom in the crystal, and is positive where that costs energy. The guest comes from face-centred cubic Pd. A removed host atom joins its own pure element (face-centred cubic Ir; face-centred cubic Al), so energies for different sites aren't for one equilibrium. A relaxation volume is by how much the defect would swell a free crystal, from the cell's pressure. The strain energy is roughly what that swelling would take off the solution energy, and hasn't been taken off.", "known_errors": "These solution energies haven't been checked against measurements. In tests, a final mesh 1.6 times as dense moved 9 solution energies by 0.03 eV on average (0.9% of their size, and 0.06 eV at most). Cells of twice the size moved 15 solution energies by 0.05 eV on average (1.4% of their size, and 0.19 eV at most). VASP in our DFT code's place moved 9 solution energies by 0.01 eV on average (0.3% of their size, and 0.03 eV at most).", "doubts": ["Some of these results are doubtful; see the notes after them."], "host": {"name": "IrAl", "structure": "CsCl type", "space_group": "Pm-3m (221)", "r²SCAN lattice constants, Å": [2.994, 2.994, 2.994], "r²SCAN bulk modulus, GPa": 250, "supercell": "108 sites, at least 12.7 Å from their images", "formation energy, eV per atom": {"r²SCAN": -1.04, "PBEsol": -0.93, "RPBE": -0.92, "optB86b-vdW": -0.93}, "r²SCAN mean Bader charges, e": {"Ir": -2.33, "Al": 2.33}}, "sites": {"on the Ir site": {"solution energy, eV": {"against pure Ir": {"r²SCAN": 0.58, "PBEsol": 0.33, "RPBE": 0.41, "optB86b-vdW": 0.39}}, "agreement": "r²SCAN, PBEsol, RPBE and optB86b-vdW put it from 0.33 to 0.58 eV, a spread of 43% of r²SCAN's value.", "in r²SCAN": {"guest's nearest atoms' distances, Å": {"Al": [2.58, 2.58, 2.58, 2.58, 2.58, 2.58, 2.58, 2.58], "Ir": [3.02, 3.02, 3.02, 3.02, 3.02, 3.03]}, "guest's Bader charge, e": -1.55, "guest's Bader volume, Å³": 19.2, "guest's moment, μB": 0.0, "relaxation volume, Å³": 1.7, "those distances in the perfect crystal, Å": {"Al": [2.59, 2.59, 2.59, 2.59, 2.59, 2.59, 2.59, 2.59], "Ir": [2.99, 2.99, 2.99, 2.99, 2.99, 2.99]}, "guest's distance from the site, Å": 0.0, "largest move of a host atom, Å": 0.03, "strain energy of the fixed cell, eV": 0.0, "atoms around the guest (x y z from it, Å)": "Al -1.49 -1.49 -1.49; Al -1.49 1.49 -1.49; Al -1.49 1.49 1.49; Al -1.49 -1.49 1.49; Al 1.49 -1.49 -1.49; Al 1.49 1.49 -1.49; Al 1.49 -1.49 1.49; Al 1.49 1.49 1.49; Ir 0.00 0.00 -3.02; Ir 0.00 3.02 0.00; Ir -3.02 0.00 0.00; Ir 3.02 0.00 0.00; Ir 0.00 0.00 3.02; Ir 0.00 -3.03 0.00"}}, "on the Al site": {"solution energy, eV": {"against pure Al": {"r²SCAN": 2.22, "PBEsol": 1.93, "RPBE": 1.85, "optB86b-vdW": 1.83}}, "agreement": "r²SCAN, PBEsol, RPBE and optB86b-vdW put it from 1.83 to 2.22 eV, a spread of 18% of r²SCAN's value.", "in r²SCAN": {"guest's nearest atoms' distances, Å": {"Ir": [2.68, 2.68, 2.68, 2.68, 2.68, 2.68, 2.68, 2.68], "Al": [2.94, 2.94, 2.94, 2.94, 2.94, 2.94]}, "guest's Bader charge, e": -0.24, "guest's Bader volume, Å³": 13.7, "guest's moment, μB": 0.0, "relaxation volume, Å³": 3.1, "those distances in the perfect crystal, Å": {"Ir": [2.59, 2.59, 2.59, 2.59, 2.59, 2.59, 2.59, 2.59], "Al": [2.99, 2.99, 2.99, 2.99, 2.99, 2.99]}, "guest's distance from the site, Å": 0.0, "largest move of a host atom, Å": 0.09, "strain energy of the fixed cell, eV": 0.01, "atoms around the guest (x y z from it, Å)": "Ir 1.55 1.55 -1.55; Ir 1.55 1.55 1.55; Ir -1.55 1.55 1.55; Ir 1.55 -1.55 -1.55; Ir 1.55 -1.55 1.55; Ir -1.55 1.55 -1.55; Ir -1.55 -1.55 -1.55; Ir -1.55 -1.55 1.55; Al 2.94 0.00 0.00; Al 0.00 2.94 0.00; Al -2.94 0.00 0.00; Al 0.00 -2.94 0.00; Al 0.00 0.00 -2.94; Al 0.00 0.00 2.94"}}}, "notes_on_the_results": {"doubts": ["In r²SCAN this ideal crystal would gain by forming vacancies at any chemical potentials, so a real one probably differs from it, and nothing is given for an equilibrium.", "In r²SCAN the guest and a vacancy on the Al sites still repel by 0.38 eV when 5.19 Å apart. If that comes from the cell's size, that site's solution, binding and activation energies are off by up to as much."]}, "run_times": ["r²SCAN relaxation of the perfect supercell, in our DFT code (108 atoms): 48 s on 16 vCPUs (AMD EPYC).", "r²SCAN single points at the full cutoff, on the fine mesh with a search for lower electronic states, and on the coarse mesh, in our DFT code, 3 runs (108 atoms): 36 to 38 s each on one H100.", "single points in PBEsol, RPBE, optB86b-vdW, in our DFT code, 3 runs (108 atoms): 11 to 19 s each on one H100.", "relaxations of a reference crystal or molecule in each functional, in our DFT code, 8 runs (1 to 2 atoms): 6 to 14 s each on 8 vCPUs (AMD EPYC, Intel Xeon 6975P-C).", "a search for single sites' forms with the learned potential PET-OMat-S 1.0, which only proposes structures, 2 runs (108 atoms): 31 to 34 s each on 4 vCPUs (Intel Xeon).", "r²SCAN relaxations of one site, in our DFT code, 2 runs (108 atoms): 39 to 55 s each on 8 vCPUs (AMD EPYC 9755)."]}